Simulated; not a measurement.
{"series": "Adsorption of compounds of Al on Ir(111), with a quarter layer of O in fcc hollows (2×2)", "what_changes": "the ligands", "about": "These values are gathered from the members' own records, and the series may have further members that aren't given here. A pair of members is compared in the methods that have both. The methods disagree on it if two put it in opposite orders, each by more than any stated margin, and it's otherwise too close to tell if one is within that margin. Signs are counted likewise. A percentage is null where the mean size is within the margin. Agreement between methods doesn't show that they're right.", "quantities": [{"quantity": "adsorption energy, in eV", "methods_and_checks": ["Plane-wave PAW DFT, with one adsorbate in a periodic slab's cell. A learned potential proposed the poses, r²SCAN+rVV10 relaxed the best, and the other functionals took its lowest structure, which they relaxed again on metals and left as it was elsewhere, so another form may be lower in them. Each value is for the lowest structure found in which the adsorbate stays whole, counted from the clean slab and the free adsorbate, and is negative for binding. A member that reacted in every start, or in effect in its lowest structure, is missing. Reactions weren't searched for and no barrier was calculated, so a member with no remark on a lower product may be only metastable too. Members can also differ in their cell, as each one's coverage shows, and unlike surfaces in their slab's thickness and in how fully they're ended."], "members": [{"member": "AlCl3", "note": "1.0 per nm²; Al bonded to the surface's O at 1.80 Å; counted from the monomer, though its vapour can be largely dimers; its class is unchecked against measurements", "r²SCAN+rVV10": -2.33, "rev-vdW-DF2": -2.0, "vdW-DF2": -1.66}, {"member": "AlMeCl2", "note": "1.0 per nm²; Al bonded to the surface's O at 1.81 Å; counted from the monomer, though its vapour can be largely dimers; the search also met a lower product of a reaction, at -3.23 eV in r²SCAN+rVV10; its class is unchecked against measurements", "r²SCAN+rVV10": -2.25, "rev-vdW-DF2": -1.93, "vdW-DF2": -1.57}, {"member": "AlMe2Cl", "note": "1.0 per nm²; Al bonded to the surface's O at 1.84 Å; counted from the monomer, though its vapour can be largely dimers; the search also met a lower product of a reaction, at -3.44 eV in r²SCAN+rVV10; its class is unchecked against measurements", "r²SCAN+rVV10": -2.19, "rev-vdW-DF2": -1.89, "vdW-DF2": -1.52}, {"member": "AlH3(NMe3)", "note": "1.0 per nm²; H bonded to the surface's Ir at 2.02 Å; the search also met a lower product of a reaction, at -5.28 eV in r²SCAN+rVV10; its class is unchecked against measurements", "r²SCAN+rVV10": -0.59, "rev-vdW-DF2": -0.46, "vdW-DF2": -0.36}, {"member": "AlMe2(OiPr)", "note": "1.0 per nm²; Al bonded to the surface's O at 1.86 Å; counted from the monomer, though its vapour can be largely dimers; the search also met a lower product of a reaction, at -3.53 eV in r²SCAN+rVV10; its class is unchecked against measurements", "r²SCAN+rVV10": -2.42, "rev-vdW-DF2": -2.03, "vdW-DF2": -1.65}, {"member": "AlEt3", "note": "1.0 per nm²; Al bonded to the surface's O at 1.86 Å; counted from the monomer, though its vapour can be largely dimers; the search also met a lower product of a reaction, at -4.24 eV in r²SCAN+rVV10; its class is unchecked against measurements", "r²SCAN+rVV10": -2.41, "rev-vdW-DF2": -2.02, "vdW-DF2": -1.52}, {"member": "Al(NMe2)3", "note": "1.0 per nm²; Al bonded to the surface's O at 1.79 Å; counted from the monomer, though its vapour can be largely dimers; its class is unchecked against measurements", "r²SCAN+rVV10": -3.55, "rev-vdW-DF2": -3.07, "vdW-DF2": -2.21}], "agreement": {"margin": 0.05, "all methods": {"on_each_member's_sign": {"agree": 7, "disagree": 0}, "on_each_pair's_order": {"agree": 15, "disagree": 1, "too_close_to_tell": 5}}, "rev-vdW-DF2 against r²SCAN+rVV10": {"on_each_member's_sign": {"agree": 7, "disagree": 0}, "on_each_pair's_order": {"agree": 17, "disagree": 0, "too_close_to_tell": 4}, "mean_difference": 0.334, "mean_absolute_difference_as_percent_of_the_mean_size": 14.9, "mean_absolute_difference_in_changes_between_members_as_percent_of_their_mean_size": 13.7}, "vdW-DF2 against r²SCAN+rVV10": {"on_each_member's_sign": {"agree": 7, "disagree": 0}, "on_each_pair's_order": {"agree": 15, "disagree": 1, "too_close_to_tell": 5}, "mean_difference": 0.75, "mean_absolute_difference_as_percent_of_the_mean_size": 33.4, "mean_absolute_difference_in_changes_between_members_as_percent_of_their_mean_size": 40.7}}}]}